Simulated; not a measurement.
{"series": "Adsorption of chlorinating gases on hydroxylated α-Al₂O₃(0001), with 15.3 bridging OH per nm²", "what_changes": "the gas", "about": "These values are gathered from the members' own records, and the series may have further members that aren't given here. A pair of members is compared in the methods that have both. The methods disagree on it if two put it in opposite orders, each by more than any stated margin, and it's otherwise too close to tell if one is within that margin. Signs are counted likewise. A percentage is null where the mean size is within the margin. Agreement between methods doesn't show that they're right.", "quantities": [{"quantity": "adsorption energy, in eV", "methods_and_checks": ["Plane-wave PAW DFT, with one adsorbate in a periodic slab's cell. A learned potential proposed the poses, r²SCAN+rVV10 relaxed the best, and the other functionals took its lowest structure, which they relaxed again on metals and left as it was elsewhere, so another form may be lower in them. Each value is for the lowest structure found in which the adsorbate stays whole, counted from the clean slab and the free adsorbate, and is negative for binding. A member that reacted in every start, or in effect in its lowest structure, is missing. Reactions weren't searched for and no barrier was calculated, so a member with no remark on a lower product may be only metastable too. Members can also differ in their cell, as each one's coverage shows, and unlike surfaces in their slab's thickness and in how fully they're ended."], "members": [{"member": "HCl", "note": "0.7 per nm²; hydrogen-bonded; the search also met a lower product of a reaction, at -1.04 eV in r²SCAN+rVV10; its class is unchecked against measurements", "r²SCAN+rVV10": -0.5, "rev-vdW-DF2": -0.45, "RPBE-D3": -0.46, "HSE06-D3": -0.51, "ωB97M-V": -0.38}, {"member": "Cl2", "note": "0.7 per nm²; Cl partly bonded to the surface's O at 2.29 Å, hydrogen-bonded; its class is unchecked against measurements", "r²SCAN+rVV10": -0.63, "rev-vdW-DF2": -0.63, "RPBE-D3": -0.6, "HSE06-D3": -0.53, "ωB97M-V": -0.37}, {"member": "BCl3", "note": "0.7 per nm²; B bonded to the surface's O at 1.47 Å, hydrogen-bonded, with 1 Al–O bond of the slab opened; its class is unchecked against measurements", "r²SCAN+rVV10": -1.49, "rev-vdW-DF2": -1.41, "RPBE-D3": -1.31, "HSE06-D3": -1.65, "ωB97M-V": -1.53}, {"member": "CCl4", "note": "0.7 per nm²; hydrogen-bonded; its class is unchecked against measurements", "r²SCAN+rVV10": -0.43, "rev-vdW-DF2": -0.37, "RPBE-D3": -0.42, "HSE06-D3": -0.49, "ωB97M-V": -0.46}, {"member": "SO2Cl2", "note": "0.7 per nm²; hydrogen-bonded; its class is unchecked against measurements", "r²SCAN+rVV10": -0.5, "rev-vdW-DF2": -0.42, "RPBE-D3": -0.5, "HSE06-D3": -0.57, "ωB97M-V": -0.54}], "agreement": {"margin": 0.05, "all methods": {"on_each_member's_sign": {"agree": 5, "disagree": 0}, "on_each_pair's_order": {"agree": 4, "disagree": 3, "too_close_to_tell": 3}}, "rev-vdW-DF2 against r²SCAN+rVV10": {"on_each_member's_sign": {"agree": 5, "disagree": 0}, "on_each_pair's_order": {"agree": 8, "disagree": 0, "too_close_to_tell": 2}, "mean_difference": 0.054, "mean_absolute_difference_as_percent_of_the_mean_size": 7.6, "mean_absolute_difference_in_changes_between_members_as_percent_of_their_mean_size": 8.4}, "RPBE-D3 against r²SCAN+rVV10": {"on_each_member's_sign": {"agree": 5, "disagree": 0}, "on_each_pair's_order": {"agree": 8, "disagree": 0, "too_close_to_tell": 2}, "mean_difference": 0.052, "mean_absolute_difference_as_percent_of_the_mean_size": 7.3, "mean_absolute_difference_in_changes_between_members_as_percent_of_their_mean_size": 17.3}, "HSE06-D3 against r²SCAN+rVV10": {"on_each_member's_sign": {"agree": 5, "disagree": 0}, "on_each_pair's_order": {"agree": 5, "disagree": 0, "too_close_to_tell": 5}, "mean_difference": -0.04, "mean_absolute_difference_as_percent_of_the_mean_size": 11.3, "mean_absolute_difference_in_changes_between_members_as_percent_of_their_mean_size": 25.8}, "ωB97M-V against r²SCAN+rVV10": {"on_each_member's_sign": {"agree": 5, "disagree": 0}, "on_each_pair's_order": {"agree": 5, "disagree": 3, "too_close_to_tell": 2}, "mean_difference": 0.054, "mean_absolute_difference_as_percent_of_the_mean_size": 13.8, "mean_absolute_difference_in_changes_between_members_as_percent_of_their_mean_size": 33.8}}}]}